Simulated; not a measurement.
{"material": "Fm-3m AcH₂(110) on P-3m1 Mg₃Sb₂(10-11)", "family": "metals on semiconductors and insulators", "design": {"substrate": "Mg3Sb2", "film": "AcH2", "fit": 1}, "method": "One abrupt interface between two stoichiometric slabs in vacuum, at 0 K, with the film strained to the substrate. Indices are on the axes of each space group's standard setting. Each crystal was relaxed beforehand in r²SCAN+rVV10 in VASP. The learned potential PET-MAD ranked its faces and endings, and with D3 chose the arrangement, and but for magnetic metals and some other magnets set the film's thinning and inner displacements and each slab's far face, which DFT holds as they are. r²SCAN+rVV10 in our DFT code (PAW, 480 eV, dipole correction) relaxed up to 6 Å on each side of the interface, and the same atoms of each slab alone, for up to three pairs of endings. The values are those of the pair with the highest work of separation less the cost of its two cuts, which is the potential's less what the bare slabs gain in DFT. Band edges are those of the unstrained bulk crystals in HSE06, plus any spin–orbit shift from r²SCAN in VASP, lined up by the atoms' potentials in each slab's middle, and followed to the interface along any field there.", "check_against_measurements": {"summary": "The barriers were compared with published measurements on 249 pairs, whatever face was measured and with a pair's two barriers related by its measured gap, and were 0.45 eV off for electrons and 0.53 for holes (root mean square), with the largest misses on wide gaps. Their differences between two substrates under one metal beat predicting none, though for electrons only narrowly without the gaps of over 5 eV, but those between two metals on one substrate didn't: they were 0.44 eV off against 0.38, though 70% of those measured at 0.2 eV or more had the right sign. The works were compared with those of 62 pairs, mostly from liquid drops on ceramics or glass and then raised by 28% (the median by which the solid metals' calculated surface energies exceed their liquids' measured surface tensions), and were 0.76 J/m² too high on average, most of all on nitrides, SiC and diamond, and their differences were worse than predicting none (1.04 against 0.54 J/m²). The dipole is unchecked. Where two metals' barriers were calculated to differ by 0.65 eV or more, the measured difference was typically a third of that, so a ranking of metals is the calculation's, and may not hold in real contacts. The 25 electron barriers that were calculated at 0.6 eV or less, with 1.5 eV or more for holes, were 0.5 eV too low on average. About a fifth of the library was added after this comparison: most of its magnets, ordered alloys and semimetals, every crystal of over 24 atoms, and those with Pr, Nd or a noble gas. Eleven electron barriers with those metals, seven of them Cr's, were then 0.77 eV off, or 0.43 without Cr on BN, which was 2.2 eV too low. Three more were stopped unfinished.", "properties": {"electron barrier": {"bar": "missed, with an error in a change of substrate of 0.63 eV, against a bar of 0.40 and 1.31 for predicting no change", "least_change_taken_as_resolved": "0.65 eV"}, "hole barrier": {"bar": "missed, with an error in a change of substrate of 0.80 eV, against a bar of 0.40 and 1.71 for predicting no change", "least_change_taken_as_resolved": "0.8 eV"}}, "failed": {"a barrier's change between two metals on one substrate": "an error of 0.44 eV, against a bar of 0.40 and 0.38 for predicting no change", "work of separation": "an error in a change of 1.04 J/m², against a bar of 0.45 and 0.54 for predicting no change"}}, "known_limit": "Against measurements of liquid metals on crystals with a gap, this method's works of separation did worse than predicting no change. They are those of ideal, clean faces, and can be many times the measured ones, above all on diamond, SiC and nitrides.", "warnings": ["Nothing tests how far the two crystals would react in time, or whether this interface could be grown. Other faces, endings or oxygen contents can give very different values."], "caution": "Some of these results are doubtful; see the notes after them.", "substrate": {"formula": "Mg3Sb2", "space_group": "P-3m1", "lattice_lengths_A": [4.559, 4.559, 7.203], "face": "(10-11)", "cells_in_the_ending": 1, "outer_planes_before_relaxing": "Mg, Sb at 0.7 Å, Mg at 1.0 Å, Sb at 1.4 Å", "on_the_relaxed_bare_face": "each element's outermost atom lies at a depth of 0.0 Å for Mg and 0.4 Å for Sb", "hse06_gap_eV": 0.52, "r2scan_rvv10_gap_without_spin_orbit_coupling_eV": 0.54, "spin_orbit_coupling_included": true, "bare_ionisation_energy_eV": 3.74, "bare_electron_affinity_eV": 3.22}, "film": {"formula": "AcH2", "space_group": "Fm-3m", "lattice_lengths_A": [5.901, 5.901, 5.901], "face": "(110)", "cells_in_the_ending": 1, "outer_planes_before_relaxing": "AcH₂, AcH₂ at 2.1 Å", "on_the_relaxed_bare_face": "each element's outermost atom lies at a depth of 0.0 Å for H and 0.1 Å for Ac", "note": "The lattice lengths are the unstrained crystal's, and the bare levels the strained film's.", "bare_work_function_eV": 1.84}, "fit": "6 cells of AcH₂(110) on 4 of Mg₃Sb₂(10-11), with [1-10] along [2-1-1-3], in 149.8 Å² and 248 atoms; the film is strained by +3.0% and −1.5% in the plane and −0.1% along its normal", "values": {"electron_barrier_eV": -0.25, "hole_barrier_eV": 0.77, "work_of_separation_J_per_m2": 1.11, "shortest_distance_across_A": 1.87, "interface_dipole_eV": -1.12}, "standard_errors": {"electron_barrier_eV": 0.25, "hole_barrier_eV": 0.25, "interface_dipole_eV": 0.25}, "definitions": {"electron_barrier_eV": "The substrate's conduction edge less the Fermi level.", "hole_barrier_eV": "The Fermi level less the substrate's valence edge.", "work_of_separation_J_per_m2": "The energy to part the interface into two relaxed slabs, with the film still strained.", "shortest_distance_across_A": "The shortest distance between an atom of the substrate and one of the film.", "interface_dipole_eV": "How far joining raises the film's levels against the substrate's, from where a common vacuum level puts them.", "standard_errors": "Rough allowances for tied endings, a field in a slab, charge in r²SCAN's bands or a semimetal's gap on the k-mesh. They aren't statistical, and leave out the method's own error."}, "search": ["the learned potential PET-MAD, with D3's dispersion, relaxed 32 placings, and has a work of separation of 1.25 J/m² for this one", "Mg₃Sb₂ ends, before relaxing and in one cell of its face, in Mg, Sb at 0.7 Å, Mg at 1.0 Å, Sb at 1.4 Å", "AcH₂ ends, before relaxing and in one cell of its face, in AcH₂, AcH₂ at 2.1 Å"], "other_endings": [], "bonding": "shortest distance across 1.87 Å (H–Mg, the film's atom first); contacts within 1.17 times their covalent radii and 0.7 Å of both atoms' shortest: H–Mg 2.7 per nm² at 1.87–2.00 Å, Ac–Sb 8.7 per nm² at 3.28–3.97 Å, Ac–Mg 6.7 per nm² at 3.37–4.02 Å", "structure": {"cell_A": [[2.28, 8.214, 0.0], [-15.957, 8.214, 0.0], [0.0, 0.0, 48.0]], "symbols": "Mg Sb Mg Sb Mg Mg Sb Mg Sb Mg Mg Sb Mg Sb Mg Mg Sb Mg Sb Mg Mg Sb Mg Sb Mg Mg Sb Mg Sb Mg Mg Sb Mg Sb Mg Mg Sb Mg Sb Mg Mg Sb Mg Sb Mg Mg Sb Mg Sb Mg Mg Sb Mg Sb Mg Mg Sb Mg Sb Mg Mg Sb Mg Sb Mg Mg Sb Mg Sb Mg Mg Sb Mg Sb Mg Mg Sb Mg Sb Mg Mg Sb Mg Sb Mg Mg Sb Mg Sb Mg Mg Sb Mg Sb Mg Mg Sb Mg Sb Mg Mg Sb Mg Sb Mg Mg Sb Mg Sb Mg Mg Sb Mg Sb Mg Mg Sb Mg Sb Mg Mg Sb Mg Sb Mg Mg Sb Mg Sb Mg Mg Sb Mg Sb Mg Mg Sb Mg Sb Mg Ac H H Ac H H Ac H H Ac H H Ac H H Ac H H Ac H H Ac H H Ac H H Ac H H Ac H H Ac H H Ac H H Ac H H Ac H H Ac H H Ac H H Ac H H Ac H H Ac H H Ac H H Ac H H Ac H H Ac H H Ac H H Ac H H Ac H H Ac H H Ac H H Ac H H Ac H H Ac H H Ac H H Ac H H Ac H H Ac H H", "substrate_atoms": 140, "positions_from_the_learned_potential_A": [[-11.4, 9.75, 6.58], [-9.12, 11.29, 6.95], [-11.4, 13.34, 7.63], [-11.4, 7.11, 7.59], [-9.12, 8.59, 8.43], [-9.12, 11.55, 9.78], [-11.4, 13.1, 10.51], [-11.39, 7.0, 10.71], [-9.12, 9.01, 11.21], [-11.4, 10.52, 11.88], [-11.4, 13.47, 13.27], [-11.4, 6.77, 13.94], [-9.12, 8.84, 14.31], [-11.4, 10.91, 14.67], [-9.12, 12.42, 15.34], [-11.4, 7.15, 16.73], [-9.12, 8.67, 17.4], [-11.4, 10.74, 17.77], [-9.12, 12.8, 18.14], [-11.4, 14.32, 18.81], [-9.12, 9.05, 20.19], [-11.4, 10.56, 20.86], [-9.12, 12.63, 21.23], [-11.4, 14.7, 21.6], [-11.4, 8.0, 22.27], [-11.4, 10.95, 23.66], [-9.13, 12.46, 24.42], [-11.45, 14.51, 24.45], [-11.41, 8.31, 25.06], [-9.19, 9.94, 25.8], [-9.37, 13.07, 27.18], [-11.58, 14.21, 28.64], [-11.77, 7.97, 27.89], [-9.02, 10.6, 28.5], [-11.87, 11.66, 29.81], [-6.84, 9.75, 6.58], [-4.56, 11.29, 6.95], [-9.12, 5.12, 7.63], [-6.84, 7.11, 7.59], [-4.56, 8.59, 8.43], [-4.56, 11.55, 9.78], [-9.12, 4.88, 10.51], [-6.83, 7.0, 10.71], [-4.56, 9.01, 11.21], [-6.84, 10.52, 11.88], [-9.12, 5.25, 13.27], [-6.84, 6.77, 13.94], [-4.56, 8.84, 14.31], [-6.84, 10.91, 14.67], [-6.84, 4.21, 15.34], [-6.84, 7.15, 16.73], [-4.56, 8.67, 17.4], [-6.84, 10.74, 17.77], [-6.84, 4.59, 18.14], [-9.12, 6.1, 18.81], [-4.56, 9.05, 20.19], [-6.84, 10.56, 20.86], [-6.84, 4.42, 21.23], [-9.12, 6.49, 21.6], [-6.84, 8.0, 22.27], [-6.84, 10.95, 23.66], [-6.83, 4.1, 24.65], [-9.29, 6.32, 24.45], [-6.95, 8.27, 25.11], [-4.62, 9.66, 25.77], [-6.93, 5.88, 26.77], [-9.26, 6.38, 28.37], [-7.03, 8.56, 28.13], [-4.46, 9.89, 28.58], [-6.45, 11.82, 28.42], [-0.0, 1.53, 6.58], [-13.68, 11.29, 6.95], [-0.0, 5.12, 7.63], [-13.68, 15.33, 7.59], [-13.68, 8.59, 8.43], [-13.68, 11.55, 9.78], [-0.0, 4.88, 10.51], [-13.67, 15.21, 10.71], [-13.68, 9.01, 11.21], [0.0, 2.31, 11.88], [-0.0, 5.25, 13.27], [-13.68, 14.98, 13.94], [-13.68, 8.84, 14.31], [-0.0, 2.69, 14.67], [-13.68, 12.42, 15.34], [-13.68, 15.37, 16.73], [-13.68, 8.67, 17.4], [0.0, 2.52, 17.77], [-13.68, 12.8, 18.14], [0.0, 6.1, 18.81], [-13.68, 9.05, 20.19], [0.0, 2.35, 20.86], [-13.68, 12.63, 21.23], [-0.0, 6.49, 21.6], [-13.68, 16.22, 22.27], [-0.0, 2.73, 23.66], [-13.68, 12.48, 24.47], [0.07, 6.32, 24.56], [-0.0, 0.11, 25.07], [-13.67, 9.89, 25.68], [-13.69, 12.71, 27.32], [0.05, 6.22, 28.13], [-0.07, 0.09, 27.93], [-13.64, 10.01, 28.46], [-1.74, 4.87, 29.92], [-2.28, 9.75, 6.58], [-2.28, 3.07, 6.95], [-4.56, 5.12, 7.63], [-2.28, 7.11, 7.59], [-0.0, 8.59, 8.43], [-2.28, 3.33, 9.78], [-4.56, 4.88, 10.51], [-2.28, 7.0, 10.71], [-0.0, 9.01, 11.21], [-2.28, 10.52, 11.88], [-4.56, 5.25, 13.27], [-2.28, 6.77, 13.94], [0.0, 8.84, 14.31], [-4.56, 2.69, 14.67], [-2.28, 4.21, 15.34], [-2.28, 7.15, 16.73], [0.0, 8.67, 17.4], [-4.56, 2.52, 17.77], [-2.28, 4.59, 18.14], [-4.56, 6.1, 18.81], [-0.0, 9.05, 20.19], [-4.56, 2.35, 20.86], [-2.28, 4.42, 21.23], [-4.56, 6.49, 21.6], [-2.28, 8.0, 22.27], [-4.56, 2.73, 23.66], [-2.27, 4.25, 24.31], [-4.45, 6.28, 24.53], [-2.21, 8.35, 25.07], [-2.21, 1.73, 25.78], [-2.07, 4.77, 26.99], [-4.48, 5.95, 28.14], [-2.01, 8.21, 27.94], [-2.27, 2.26, 28.62], [-4.84, 3.32, 27.22], [-13.19, 7.54, 41.4], [-11.33, 9.25, 41.42], [-13.91, 9.94, 41.42], [0.49, 2.06, 39.46], [-14.63, 7.86, 39.47], [-11.75, 7.22, 39.48], [-13.18, 7.54, 37.37], [-11.23, 9.22, 37.4], [-14.01, 9.96, 37.41], [0.49, 2.07, 35.36], [-14.66, 7.86, 35.34], [-11.73, 7.22, 35.33], [-13.18, 7.56, 33.26], [-11.2, 9.24, 33.26], [-14.04, 9.98, 33.23], [0.43, 2.03, 31.18], [-14.78, 7.92, 31.4], [-11.62, 7.24, 31.35], [-7.49, 6.17, 41.4], [-5.64, 7.88, 41.42], [-8.21, 8.57, 41.42], [-9.77, 8.91, 39.46], [-8.93, 6.49, 39.47], [-6.05, 5.85, 39.48], [-7.49, 6.17, 37.37], [-5.53, 7.85, 37.4], [-8.31, 8.59, 37.41], [-9.77, 8.91, 35.38], [-8.96, 6.48, 35.34], [-6.01, 5.85, 35.35], [-7.46, 6.16, 33.28], [-5.51, 7.86, 33.28], [-8.33, 8.58, 33.29], [-9.72, 8.83, 31.23], [-9.13, 6.5, 31.56], [-5.89, 5.79, 31.38], [-12.05, 11.65, 41.4], [-10.19, 13.36, 41.42], [-12.77, 14.04, 41.42], [1.63, 6.17, 39.46], [-13.49, 11.97, 39.47], [-10.61, 11.33, 39.48], [-12.04, 11.64, 37.37], [-10.09, 13.33, 37.4], [-12.87, 14.07, 37.41], [1.62, 6.16, 35.36], [-13.53, 11.96, 35.37], [-10.58, 11.33, 35.35], [-12.08, 11.64, 33.36], [-10.07, 13.33, 33.25], [-12.87, 14.06, 33.27], [1.71, 6.22, 31.16], [-13.42, 12.01, 31.24], [-10.68, 11.29, 31.28], [-6.35, 10.28, 41.4], [-6.78, 3.77, 41.42], [-7.07, 12.67, 41.42], [-8.63, 13.02, 39.46], [-7.79, 10.6, 39.47], [-4.91, 9.96, 39.48], [-6.35, 10.28, 37.37], [-6.67, 3.75, 37.4], [-7.17, 12.7, 37.41], [-8.64, 13.01, 35.38], [-7.83, 10.6, 35.35], [-4.87, 9.96, 35.34], [-6.37, 10.29, 33.28], [-6.62, 3.76, 33.22], [-7.21, 12.69, 33.24], [-8.66, 13.07, 31.14], [-7.98, 10.67, 31.48], [-4.7, 9.94, 31.55], [-0.65, 8.91, 41.4], [-1.08, 2.4, 41.42], [-3.65, 3.09, 41.42], [-5.21, 3.43, 39.46], [-2.09, 9.23, 39.47], [0.79, 8.59, 39.48], [-0.65, 8.91, 37.37], [-0.97, 2.38, 37.4], [-3.75, 3.12, 37.41], [-5.19, 3.43, 35.37], [-2.11, 9.22, 35.33], [0.8, 8.58, 35.33], [-0.66, 8.9, 33.24], [-0.98, 2.38, 33.29], [-3.79, 3.12, 33.21], [-5.19, 3.41, 31.07], [-2.23, 9.22, 31.33], [0.92, 8.55, 31.36], [-1.79, 4.8, 41.4], [0.06, 6.51, 41.42], [-2.51, 7.2, 41.42], [-4.07, 7.54, 39.46], [-3.23, 5.12, 39.47], [-0.35, 4.48, 39.48], [-1.79, 4.8, 37.37], [0.17, 6.48, 37.4], [-2.61, 7.22, 37.41], [-4.06, 7.53, 35.37], [-3.26, 5.11, 35.36], [-0.32, 4.48, 35.36], [-1.77, 4.81, 33.36], [0.19, 6.48, 33.23], [-2.65, 7.21, 33.24], [-4.14, 7.58, 31.18], [-3.13, 5.16, 31.25], [-0.38, 4.47, 31.29]], "relaxed_positions_A": [[-11.4, 9.75, 6.58], [-9.12, 11.29, 6.95], [-11.4, 13.34, 7.63], [-11.4, 7.11, 7.59], [-9.12, 8.59, 8.43], [-9.12, 11.55, 9.78], [-11.4, 13.1, 10.51], [-11.39, 7.0, 10.71], [-9.12, 9.01, 11.21], [-11.4, 10.52, 11.88], [-11.4, 13.47, 13.27], [-11.4, 6.77, 13.94], [-9.12, 8.84, 14.31], [-11.4, 10.91, 14.67], [-9.12, 12.42, 15.34], [-11.4, 7.15, 16.73], [-9.12, 8.67, 17.4], [-11.4, 10.74, 17.77], [-9.12, 12.8, 18.14], [-11.4, 14.32, 18.81], [-9.12, 9.05, 20.19], [-11.4, 10.56, 20.86], [-9.12, 12.63, 21.23], [-11.4, 14.7, 21.6], [-11.4, 8.0, 22.27], [-11.4, 10.95, 23.66], [-9.13, 12.44, 24.45], [-11.41, 14.47, 24.61], [-11.31, 8.36, 25.01], [-9.08, 9.92, 25.95], [-9.19, 13.01, 27.26], [-11.59, 14.21, 28.48], [-11.71, 7.91, 27.81], [-8.86, 10.62, 28.64], [-11.86, 11.69, 29.71], [-6.84, 9.75, 6.58], [-4.56, 11.29, 6.95], [-9.12, 5.12, 7.63], [-6.84, 7.11, 7.59], [-4.56, 8.59, 8.43], [-4.56, 11.55, 9.78], [-9.12, 4.88, 10.51], [-6.83, 7.0, 10.71], [-4.56, 9.01, 11.21], [-6.84, 10.52, 11.88], [-9.12, 5.25, 13.27], [-6.84, 6.77, 13.94], [-4.56, 8.84, 14.31], [-6.84, 10.91, 14.67], [-6.84, 4.21, 15.34], [-6.84, 7.15, 16.73], [-4.56, 8.67, 17.4], [-6.84, 10.74, 17.77], [-6.84, 4.59, 18.14], [-9.12, 6.1, 18.81], [-4.56, 9.05, 20.19], [-6.84, 10.56, 20.86], [-6.84, 4.42, 21.23], [-9.12, 6.49, 21.6], [-6.84, 8.0, 22.27], [-6.84, 10.95, 23.66], [-6.87, 4.14, 24.64], [-9.23, 6.29, 24.48], [-6.91, 8.29, 25.03], [-4.65, 9.7, 25.91], [-7.04, 5.99, 26.87], [-9.34, 6.41, 28.48], [-6.97, 8.42, 29.38], [-4.38, 9.84, 28.67], [-6.23, 11.85, 29.39], [-0.0, 1.53, 6.58], [-13.68, 11.29, 6.95], [-0.0, 5.12, 7.63], [-13.68, 15.33, 7.59], [-13.68, 8.59, 8.43], [-13.68, 11.55, 9.78], [-0.0, 4.88, 10.51], [-13.67, 15.21, 10.71], [-13.68, 9.01, 11.21], [0.0, 2.31, 11.88], [0.0, 5.25, 13.27], [-13.68, 14.98, 13.94], [-13.68, 8.84, 14.31], [0.0, 2.69, 14.67], [-13.68, 12.42, 15.34], [-13.68, 15.37, 16.73], [-13.68, 8.67, 17.4], [0.0, 2.52, 17.77], [-13.68, 12.8, 18.14], [0.0, 6.1, 18.81], [-13.68, 9.05, 20.19], [0.0, 2.35, 20.86], [-13.68, 12.63, 21.23], [0.0, 6.49, 21.6], [-13.68, 16.22, 22.27], [0.0, 2.73, 23.66], [-13.67, 12.44, 24.4], [0.12, 6.34, 24.7], [0.05, 0.15, 25.02], [-13.62, 9.85, 25.67], [-13.64, 12.64, 27.26], [0.18, 6.18, 27.9], [0.05, 0.0, 27.9], [-13.56, 9.93, 28.46], [-1.73, 5.1, 29.78], [-2.28, 9.75, 6.58], [-2.28, 3.07, 6.95], [-4.56, 5.12, 7.63], [-2.28, 7.11, 7.59], [-0.0, 8.59, 8.43], [-2.28, 3.33, 9.78], [-4.56, 4.88, 10.51], [-2.28, 7.0, 10.71], [0.0, 9.01, 11.21], [-2.28, 10.52, 11.88], [-4.56, 5.25, 13.27], [-2.28, 6.77, 13.94], [0.0, 8.84, 14.31], [-4.56, 2.69, 14.67], [-2.28, 4.21, 15.34], [-2.28, 7.15, 16.73], [0.0, 8.67, 17.4], [-4.56, 2.52, 17.77], [-2.28, 4.59, 18.14], [-4.56, 6.1, 18.81], [0.0, 9.05, 20.19], [-4.56, 2.35, 20.86], [-2.28, 4.42, 21.23], [-4.56, 6.49, 21.6], [-2.28, 8.0, 22.27], [-4.56, 2.73, 23.66], [-2.31, 4.25, 24.41], [-4.65, 6.29, 24.48], [-2.22, 8.4, 25.06], [-2.19, 1.73, 25.88], [-2.36, 5.99, 26.73], [-4.68, 5.82, 28.33], [-0.81, 8.39, 29.78], [-2.03, 2.46, 28.59], [-4.61, 3.15, 27.42], [-13.28, 7.56, 41.4], [-11.42, 9.27, 41.42], [-14.0, 9.96, 41.42], [0.4, 2.09, 39.45], [-14.72, 7.88, 39.47], [-11.84, 7.24, 39.48], [-13.27, 7.56, 37.37], [-11.32, 9.25, 37.4], [-14.1, 9.98, 37.4], [0.39, 2.08, 35.32], [-14.75, 7.88, 35.34], [-11.8, 7.23, 35.28], [-13.37, 7.58, 33.25], [-11.32, 9.26, 33.26], [-14.13, 9.99, 33.18], [0.36, 2.07, 31.11], [-14.93, 7.95, 31.37], [-11.81, 7.28, 31.35], [-7.58, 6.19, 41.4], [-5.73, 7.9, 41.42], [-8.3, 8.59, 41.42], [-9.86, 8.93, 39.45], [-9.02, 6.51, 39.47], [-6.14, 5.88, 39.48], [-7.58, 6.19, 37.37], [-5.62, 7.88, 37.4], [-8.4, 8.61, 37.4], [-9.84, 8.93, 35.37], [-9.01, 6.51, 35.25], [-6.12, 5.87, 35.25], [-7.55, 6.16, 33.07], [-5.57, 7.84, 33.23], [-8.44, 8.57, 33.24], [-9.91, 8.85, 31.2], [-9.57, 6.59, 31.9], [-5.6, 5.73, 31.71], [-12.14, 11.67, 41.4], [-10.28, 13.38, 41.42], [-12.86, 14.07, 41.42], [1.54, 6.19, 39.45], [-13.58, 11.99, 39.47], [-10.7, 11.35, 39.48], [-12.13, 11.67, 37.37], [-10.18, 13.35, 37.4], [-12.96, 14.09, 37.4], [1.55, 6.2, 35.32], [-13.62, 12.0, 35.37], [-10.66, 11.34, 35.31], [-12.22, 11.69, 33.32], [-10.2, 13.36, 33.25], [-12.97, 14.09, 33.22], [1.62, 6.16, 31.12], [-13.44, 11.99, 31.13], [-10.87, 11.33, 31.26], [-6.44, 10.3, 41.4], [-6.87, 3.8, 41.42], [-7.16, 12.7, 41.42], [-8.72, 13.04, 39.45], [-7.88, 10.62, 39.47], [-5.0, 9.98, 39.48], [-6.44, 10.3, 37.37], [-6.76, 3.77, 37.4], [-7.26, 12.72, 37.4], [-8.71, 13.03, 35.36], [-7.87, 10.61, 35.25], [-5.01, 9.98, 35.25], [-6.43, 10.31, 33.1], [-6.65, 3.81, 33.15], [-7.32, 12.73, 33.22], [-8.84, 13.1, 31.13], [-8.68, 10.83, 32.18], [-3.97, 9.76, 32.53], [-0.74, 8.93, 41.4], [-1.17, 2.43, 41.42], [-3.74, 3.11, 41.42], [-5.3, 3.46, 39.45], [-2.18, 9.25, 39.47], [0.7, 8.61, 39.48], [-0.74, 8.93, 37.37], [-1.06, 2.4, 37.4], [-3.84, 3.14, 37.4], [-5.31, 3.45, 35.31], [-2.2, 9.25, 35.29], [0.72, 8.61, 35.32], [-0.71, 8.87, 33.24], [-1.07, 2.38, 33.19], [-3.8, 3.14, 33.18], [-5.14, 3.46, 31.03], [-2.01, 9.21, 31.14], [0.7, 8.5, 31.18], [-1.88, 4.82, 41.4], [-0.03, 6.54, 41.42], [-2.6, 7.22, 41.42], [-4.16, 7.56, 39.45], [-3.32, 5.14, 39.47], [-0.44, 4.51, 39.48], [-1.88, 4.82, 37.37], [0.08, 6.51, 37.4], [-2.7, 7.25, 37.4], [-4.17, 7.57, 35.35], [-3.34, 5.14, 35.28], [-0.4, 4.5, 35.36], [-1.76, 4.84, 33.27], [0.17, 6.5, 33.19], [-2.71, 7.22, 33.27], [-4.07, 7.55, 31.17], [-3.14, 5.08, 31.21], [-0.42, 4.51, 31.16]], "largest_force_eV_per_A": 0.182}, "notes_on_the_results": {"warnings": ["The Fermi level has reached r²SCAN's own conduction band, whose carriers hold it back, so the barriers are less sure. The edges are read just behind the relaxed atoms.", "A negative barrier's size isn't reliable, since the edges were corrected after the charge had settled, and the k-mesh misses the band's extremum. It means that there is little or no barrier, and that the other is about the gap.", "The joined cell has rearranged, moving an atom of Mg in Mg₃Sb₂ by 2.4 Å and an atom of H in AcH₂ by 1.7 Å, and another search could end elsewhere.", "Relaxation hadn't settled in the joined cell (0.18 eV/Å)."]}, "run_times": ["structure search with the learned potential PET-MAD and D3 (248 atoms): 435 s on 16 vCPUs (Intel Xeon).", "r²SCAN+rVV10 potentials and edges of a bulk crystal in our DFT code (5 atoms): 9 s on 16 vCPUs (AMD EPYC).", "HSE06 band edges of a bulk crystal in our DFT code (5 atoms): 8 s on 16 vCPUs (AMD EPYC).", "r²SCAN+rVV10 relaxation of a slab in our DFT code, 3 runs (248 atoms): 3,756 to 5,084 s each on 60 vCPUs (AMD EPYC, Intel Xeon).", "r²SCAN+rVV10 single point of a slab in our DFT code (248 atoms): 1,927 s on 60 vCPUs (Intel Xeon).", "r²SCAN+rVV10 relaxation of a slab in our DFT code (140 atoms): 347 s on 16 vCPUs (Intel Xeon).", "r²SCAN+rVV10 single point of a slab in our DFT code (140 atoms): 205 s on 16 vCPUs (Intel Xeon).", "r²SCAN+rVV10 relaxation of a slab in our DFT code (108 atoms): 806 s on 16 vCPUs (Intel Xeon).", "r²SCAN+rVV10 single point of a slab in our DFT code (108 atoms): 259 s on 16 vCPUs (AMD EPYC)."]}